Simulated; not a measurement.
{"formula": "LaNi2Ge", "space_group": "Pmma", "property": "orbital make-up of the electronic states", "method": {"name": "r²SCAN, with Löwdin's projections of the states", "program": "our DFT code", "known_error": "In our tests on 61 crystals, our DFT code and VASP agreed within 0.05 eV on a centre and 1 point on a share nine times in ten, but another choice of orbitals often changes a share by 10 to 60% of itself, and typically moves a centre by 0.1 eV, or by 0.3 for an early metal's d and 0.7 for a metal's p."}, "notes": ["Our DFT code projects the states on free atoms' orbitals, made orthogonal by Löwdin's method, and our own script averages over energy, so counts and shares are approximate.", "A shell's centre is the mean energy of the middle 80% of its filled states, over all its element's atoms, and its marks are the means around their 10% and 90% points. Its count includes its share of the bonds, so a formally empty shell has one too.", "Energies are from the Fermi level, and states are counted down to −12 eV, or −17 for La 5d, Ge 4s and Ge 4p. A shell may have gaps between its marks, so its centre is a mean and needn't be a level. Weight in a distant band can pull a mark far out, and the centre too.", "Densities of states are of both spins, and are converged to about 5%, except beside narrow peaks and in dips. Those at the Fermi level are averaged over about 0.1 eV, so beside a steep edge they take in its tail.", "The rest of the states lies in shells that aren't named, such as most elements' outer s, or in no orbital, as between the atoms. Most metals' empty p shells aren't projected on, so their neighbours' counts and shares take in part of that weight.", "The d shell of La is wide enough to take in part of the neighbours' states, so its weight in the filled states and at the Fermi level can be too high.", "The f shell of La is empty in the free atom, so its count is mixed in from other states, and its weight in the filled states and at the Fermi level depends much on the projection."], "structure": {"cell": {"a": 5.235, "b": 3.988, "c": 6.844}, "sites": [["La", "2e", 0.25, 0, 0.3022], ["Ni", "2b", 0, 0.5, 0], ["Ni", "2e", 0.25, 0, 0.8891], ["Ge", "2f", 0.25, 0.5, 0.7026]], "relaxed_in": "r²SCAN", "starting_structure": "a guess, made by putting other elements into a known structure and scaling its cell"}, "values": {"filled_shells": {"La 5d": {"electrons_per_atom": 2.2, "centre_eV": -2.68, "lower_mark_eV": -6.7, "upper_mark_eV": -0.5}, "La 4f": {"electrons_per_atom": 0.2, "centre_eV": -1.73, "lower_mark_eV": -3.9, "upper_mark_eV": -0.3}, "Ni 3d": {"electrons_per_atom": 8.8, "centre_eV": -2.02, "lower_mark_eV": -3.4, "upper_mark_eV": -0.9}, "Ge 4s": {"electrons_per_atom": 1.4, "centre_eV": -8.88, "lower_mark_eV": -9.8, "upper_mark_eV": -4.2}, "Ge 4p": {"electrons_per_atom": 3.0, "centre_eV": -2.92, "lower_mark_eV": -4.9, "upper_mark_eV": -0.6}}, "states_at_the_fermi_level_per_eV_per_atom": 0.8, "mean_states_per_eV_per_atom_in_ranges_from_the_fermi_level": {"−1.5 to 0 eV": 1.36, "−0.3 to 0 eV": 0.69, "0 to 0.3 eV": 0.8, "0 to 1.5 eV": 0.59}, "shares_at_the_fermi_level_percent": {"Ni 3d": 46, "La 5d": 21, "Ge 4p": 19, "La 4f": 3, "Ge 4s": 1, "the rest": 10}, "states_at_the_fermi_level_per_eV_per_atom_of_its_element": {"La 5d": 0.66, "La 4f": 0.1, "Ni 3d": 0.74, "Ge 4s": 0.028, "Ge 4p": 0.62}}, "ground_state": {"method": "r²SCAN", "program": "our DFT code", "energy_above_hull_meV_per_atom": 18, "magnetic_order": "none"}, "notes_on_the_results": {"notes": ["Within 1.5 eV of the Fermi level the density of states, per eV and atom and averaged over about 0.1 eV, is highest (2.81) at −1.30 eV. It stays above half of that from −1.63 to −0.98 eV, which reaches beyond those 1.5 eV. Within 1.5 eV of the Fermi level it is lowest (0.46) at +1.30 eV."]}, "run_times": {"this_property": ["Our DFT code, r²SCAN single point with density of states (8 atoms, 315 k-points, 2,210-point k-mesh for the density of states): 38 s on 16 vCPUs (Intel Xeon)."]}}